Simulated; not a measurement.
{"material": "I4/mcm Hf₂Ge(101) on I4/mmm Ba₄Sb₂O(001)", "family": "metals on semiconductors and insulators", "design": {"substrate": "Ba4Sb2O", "film": "Hf2Ge", "fit": 1}, "method": "One abrupt interface between two stoichiometric slabs in vacuum, at 0 K, with the film strained to the substrate. Indices are on the axes of each space group's standard setting. Each crystal was relaxed beforehand in r²SCAN+rVV10 in VASP. The learned potential PET-MAD ranked its faces and endings, and with D3 chose the arrangement, and but for magnetic metals and some other magnets set the film's thinning and inner displacements and each slab's far face, which DFT holds as they are. r²SCAN+rVV10 in our DFT code (PAW, 480 eV, dipole correction) relaxed up to 6 Å on each side of the interface, and the same atoms of each slab alone, for up to three pairs of endings. The values are those of the pair with the highest work of separation less the cost of its two cuts, which is the potential's less what the bare slabs gain in DFT. Band edges are those of the unstrained bulk crystals in HSE06, plus any spin–orbit shift from r²SCAN in VASP, lined up by the atoms' potentials in each slab's middle, and followed to the interface along any field there.", "check_against_measurements": {"summary": "The barriers were compared with published measurements on 249 pairs, whatever face was measured and with a pair's two barriers related by its measured gap, and were 0.45 eV off for electrons and 0.53 for holes (root mean square), with the largest misses on wide gaps. Their differences between two substrates under one metal beat predicting none, though for electrons only narrowly without the gaps of over 5 eV, but those between two metals on one substrate didn't: they were 0.44 eV off against 0.38, though 70% of those measured at 0.2 eV or more had the right sign. The works were compared with those of 62 pairs, mostly from liquid drops on ceramics or glass and then raised by 28% (the median by which the solid metals' calculated surface energies exceed their liquids' measured surface tensions), and were 0.76 J/m² too high on average, most of all on nitrides, SiC and diamond, and their differences were worse than predicting none (1.04 against 0.54 J/m²). The dipole is unchecked. Where two metals' barriers were calculated to differ by 0.65 eV or more, the measured difference was typically a third of that, so a ranking of metals is the calculation's, and may not hold in real contacts. The 25 electron barriers that were calculated at 0.6 eV or less, with 1.5 eV or more for holes, were 0.5 eV too low on average. About a fifth of the library was added after this comparison: most of its magnets, ordered alloys and semimetals, every crystal of over 24 atoms, and those with Pr, Nd or a noble gas. Eleven electron barriers with those metals, seven of them Cr's, were then 0.77 eV off, or 0.43 without Cr on BN, which was 2.2 eV too low. Three more were stopped unfinished.", "properties": {"electron barrier": {"bar": "missed, with an error in a change of substrate of 0.63 eV, against a bar of 0.40 and 1.31 for predicting no change", "least_change_taken_as_resolved": "0.65 eV"}, "hole barrier": {"bar": "missed, with an error in a change of substrate of 0.80 eV, against a bar of 0.40 and 1.71 for predicting no change", "least_change_taken_as_resolved": "0.8 eV"}}, "failed": {"a barrier's change between two metals on one substrate": "an error of 0.44 eV, against a bar of 0.40 and 0.38 for predicting no change", "work of separation": "an error in a change of 1.04 J/m², against a bar of 0.45 and 0.54 for predicting no change"}}, "known_limit": "Against measurements of liquid metals on crystals with a gap, this method's works of separation did worse than predicting no change. They are those of ideal, clean faces, and can be many times the measured ones, above all on diamond, SiC and nitrides. Our DFT code often warns that a k-mesh, which is shifted off Γ, lacks the crystal's symmetry. For 107 bulk crystals with that warning, the HSE06 gaps were within 0.1 eV of VASP's. Its effect on the slabs is untested.", "warnings": ["Nothing tests whether the two crystals would react, or whether this interface could be grown. Other faces, endings or oxygen contents can give very different values."], "substrate": {"formula": "Ba4Sb2O", "space_group": "I4/mmm", "lattice_lengths_A": [5.251, 5.251, 18.231], "face": "(001)", "cells_in_the_ending": 1, "outer_planes_before_relaxing": "Ba, Sb at 0.6 Å", "hse06_gap_eV": 0.96, "r2scan_rvv10_gap_without_spin_orbit_coupling_eV": 0.91, "spin_orbit_coupling_included": true, "bare_ionisation_energy_eV": 3.44, "bare_electron_affinity_eV": 2.48}, "film": {"formula": "Hf2Ge", "space_group": "I4/mcm", "lattice_lengths_A": [6.576, 6.576, 5.258], "face": "(101)", "cells_in_the_ending": 1, "outer_planes_before_relaxing": "Hf, Ge at 0.4 Å, Hf at 0.8 Å, Hf at 2.1 Å", "note": "The lattice lengths are the unstrained crystal's, and the bare levels the strained film's.", "bare_work_function_eV": 3.6}, "fit": "4 cells of Hf₂Ge(101) on 4 of Ba₄Sb₂O(001), with [1-1-1] along [010], in 110.3 Å² and 156 atoms; the film is strained by +1.4% and −1.7% in the plane and +0.2% along its normal", "values": {"electron_barrier_eV": 0.1, "hole_barrier_eV": 0.86, "work_of_separation_J_per_m2": 1.15, "shortest_distance_across_A": 3.01, "interface_dipole_eV": 1.02}, "standard_errors": {}, "definitions": {"electron_barrier_eV": "The substrate's conduction edge less the Fermi level.", "hole_barrier_eV": "The Fermi level less the substrate's valence edge.", "work_of_separation_J_per_m2": "The energy to part the interface into two relaxed slabs, with the film still strained.", "shortest_distance_across_A": "The shortest distance between an atom of the substrate and one of the film.", "interface_dipole_eV": "How far joining raises the film's levels against the substrate's, from where a common vacuum level puts them."}, "search": ["the learned potential PET-MAD, with D3's dispersion, relaxed 32 placings, and has a work of separation of 1.21 J/m² for this one", "Ba₄Sb₂O ends, before relaxing and in one cell of its face, in Ba, Sb at 0.6 Å", "Hf₂Ge ends, before relaxing and in one cell of its face, in Hf, Ge at 0.4 Å, Hf at 0.8 Å, Hf at 2.1 Å"], "other_endings": [], "bonding": "shortest distance across 3.01 Å (Hf–Sb, the film's atom first); contacts within 1.17 times their covalent radii and 0.7 Å of both atoms' shortest: Hf–Sb 3.6 per nm² at 3.01–3.14 Å, Ge–Ba 4.5 per nm² at 3.03–3.59 Å, Hf–Ba 3.6 per nm² at 3.31–3.76 Å", "structure": {"cell_A": [[5.251, 0.0, 0.0], [0.0, 21.005, 0.0], [0.0, 0.0, 51.2]], "symbols": "Ba Sb Ba Ba O Sb Ba Ba Sb Ba Ba O Sb Ba Ba Sb Ba Ba O Sb Ba Ba Sb Ba Ba O Sb Ba Ba Sb Ba Ba O Sb Ba Ba Sb Ba Ba O Sb Ba Ba Sb Ba Ba O Sb Ba Ba Sb Ba Ba O Sb Ba Ba Sb Ba Ba O Sb Ba Ba Sb Ba Ba O Sb Ba Ba Sb Ba Ba O Sb Ba Ba Sb Ba Ba O Sb Ba Hf Ge Hf Hf Ge Hf Hf Ge Hf Hf Ge Hf Hf Ge Hf Hf Ge Hf Hf Ge Hf Hf Ge Hf Hf Ge Hf Hf Ge Hf Hf Ge Hf Hf Ge Hf Hf Ge Hf Hf Ge Hf Hf Ge Hf Hf Ge Hf Hf Ge Hf Hf Ge Hf Hf Ge Hf Hf Ge Hf Hf Ge Hf Hf Ge Hf Hf Ge Hf Hf Ge Hf", "substrate_atoms": 84, "positions_from_the_learned_potential_A": [[5.25, 5.25, 6.75], [2.63, 2.63, 7.32], [2.62, 21.0, 9.73], [0.0, 2.63, 9.74], [0.01, 0.0, 9.39], [2.63, 2.63, 12.37], [0.0, 0.0, 12.97], [2.63, 2.63, 15.87], [5.25, 5.25, 16.47], [0.0, 2.63, 18.98], [2.63, 0.0, 18.98], [2.63, 2.63, 18.98], [0.0, 0.0, 21.49], [2.63, 2.63, 22.09], [5.25, 5.25, 24.99], [2.63, 2.63, 25.59], [2.55, 0.01, 28.05], [5.2, 2.6, 28.08], [5.16, 21.0, 28.13], [2.37, 2.56, 30.81], [5.03, 20.87, 30.96], [5.25, 10.51, 6.75], [2.63, 7.88, 7.32], [2.62, 5.25, 9.73], [0.0, 7.88, 9.74], [0.01, 5.25, 9.39], [2.63, 7.88, 12.37], [0.0, 5.25, 12.97], [2.63, 7.88, 15.87], [5.25, 10.5, 16.47], [0.0, 7.88, 18.98], [2.63, 5.25, 18.98], [2.63, 7.88, 18.98], [0.0, 5.25, 21.49], [2.63, 7.88, 22.09], [5.25, 10.5, 24.99], [2.63, 7.88, 25.59], [2.61, 5.26, 28.02], [0.09, 7.91, 28.12], [5.24, 5.24, 28.12], [2.82, 7.84, 30.74], [5.16, 5.22, 30.86], [5.25, 15.76, 6.75], [2.63, 13.13, 7.32], [2.62, 10.5, 9.73], [0.0, 13.13, 9.74], [0.01, 10.5, 9.39], [2.63, 13.13, 12.37], [0.0, 10.5, 12.97], [2.63, 13.13, 15.87], [5.25, 15.75, 16.47], [0.0, 13.13, 18.98], [2.63, 10.5, 18.98], [2.63, 13.13, 18.98], [0.0, 10.5, 21.49], [2.63, 13.13, 22.09], [5.25, 15.75, 24.99], [2.63, 13.13, 25.59], [2.73, 10.52, 28.15], [0.06, 13.14, 28.08], [0.11, 10.5, 28.38], [2.75, 13.18, 30.59], [0.31, 10.56, 31.15], [5.25, 0.0, 6.75], [2.63, 18.38, 7.32], [2.62, 15.75, 9.73], [0.0, 18.38, 9.74], [0.01, 15.76, 9.39], [2.63, 18.38, 12.37], [0.0, 15.75, 12.97], [2.63, 18.38, 15.87], [5.25, 21.0, 16.47], [0.0, 18.38, 18.98], [2.63, 15.75, 18.98], [2.63, 18.38, 18.98], [0.0, 15.75, 21.49], [2.63, 18.38, 22.09], [5.25, 21.0, 24.99], [2.63, 18.38, 25.59], [2.64, 15.77, 28.1], [5.21, 18.35, 28.06], [0.02, 15.74, 28.27], [2.5, 18.4, 30.62], [0.01, 15.69, 31.11], [0.42, 18.49, 44.45], [0.34, 0.21, 44.39], [2.93, 20.52, 43.72], [3.05, 17.86, 42.59], [0.45, 17.01, 42.14], [0.52, 19.84, 41.79], [3.0, 20.51, 40.47], [4.39, 18.07, 40.11], [1.77, 17.25, 39.7], [0.51, 19.89, 38.46], [3.14, 19.08, 38.04], [4.52, 16.64, 37.68], [1.75, 17.32, 36.36], [1.85, 20.12, 35.99], [4.49, 19.31, 35.57], [4.54, 16.68, 34.5], [0.64, 0.16, 33.9], [2.03, 18.66, 33.57], [1.73, 13.24, 44.45], [1.65, 15.97, 44.39], [4.25, 15.27, 43.72], [4.36, 12.61, 42.59], [1.76, 11.76, 42.14], [1.84, 14.58, 41.79], [4.31, 15.26, 40.47], [0.45, 12.82, 40.11], [3.08, 12.0, 39.7], [1.79, 14.63, 38.46], [4.42, 13.82, 38.03], [0.54, 11.38, 37.67], [3.02, 12.05, 36.35], [3.09, 14.86, 35.98], [0.48, 14.06, 35.55], [0.51, 11.41, 34.51], [1.91, 15.92, 33.83], [3.06, 13.36, 33.56], [3.04, 7.99, 44.45], [2.97, 10.71, 44.39], [0.31, 10.02, 43.72], [0.42, 7.35, 42.59], [3.07, 6.51, 42.14], [3.15, 9.33, 41.79], [0.37, 10.0, 40.47], [1.77, 7.56, 40.11], [4.4, 6.74, 39.7], [3.09, 9.38, 38.46], [0.47, 8.57, 38.03], [1.88, 6.14, 37.68], [4.35, 6.78, 36.35], [4.36, 9.58, 35.98], [1.77, 8.76, 35.56], [1.91, 6.1, 34.39], [3.08, 10.64, 33.78], [4.18, 8.09, 33.57], [4.36, 2.73, 44.45], [4.28, 5.46, 44.39], [1.62, 4.77, 43.72], [1.73, 2.1, 42.59], [4.39, 1.26, 42.14], [4.46, 4.08, 41.79], [1.68, 4.75, 40.47], [3.08, 2.31, 40.11], [0.46, 1.49, 39.7], [4.44, 4.13, 38.47], [1.82, 3.32, 38.06], [3.23, 0.89, 37.68], [0.47, 1.55, 36.36], [0.53, 4.35, 36.0], [3.18, 3.52, 35.63], [3.28, 0.91, 34.42], [4.52, 5.33, 33.9], [0.91, 2.9, 33.6]], "relaxed_positions_A": [[5.25, 5.25, 6.75], [2.63, 2.63, 7.32], [2.62, 21.0, 9.73], [0.0, 2.63, 9.74], [0.01, 0.0, 9.39], [2.63, 2.63, 12.37], [0.0, 0.0, 12.97], [2.63, 2.63, 15.87], [5.25, 5.25, 16.47], [0.0, 2.63, 18.98], [2.63, 0.0, 18.98], [2.63, 2.63, 18.98], [0.0, 0.0, 21.49], [2.63, 2.63, 22.09], [5.25, 5.25, 24.99], [2.63, 2.63, 25.59], [2.55, -0.02, 28.02], [5.19, 2.58, 28.11], [5.18, 21.0, 27.88], [2.4, 2.56, 30.81], [5.0, 20.76, 31.04], [5.25, 10.51, 6.75], [2.63, 7.88, 7.32], [2.62, 5.25, 9.73], [0.0, 7.88, 9.74], [0.01, 5.25, 9.39], [2.63, 7.88, 12.37], [0.0, 5.25, 12.97], [2.63, 7.88, 15.87], [5.25, 10.5, 16.47], [0.0, 7.88, 18.98], [2.63, 5.25, 18.98], [2.63, 7.88, 18.98], [0.0, 5.25, 21.49], [2.63, 7.88, 22.09], [5.25, 10.5, 24.99], [2.63, 7.88, 25.59], [2.61, 5.26, 27.99], [0.06, 7.94, 28.11], [5.23, 5.24, 28.0], [2.79, 7.87, 30.73], [5.13, 5.25, 30.85], [5.25, 15.76, 6.75], [2.63, 13.13, 7.32], [2.62, 10.5, 9.73], [0.0, 13.13, 9.74], [0.01, 10.5, 9.39], [2.63, 13.13, 12.37], [0.0, 10.5, 12.97], [2.63, 13.13, 15.87], [5.25, 15.75, 16.47], [0.0, 13.13, 18.98], [2.63, 10.5, 18.98], [2.63, 13.13, 18.98], [0.0, 10.5, 21.49], [2.63, 13.13, 22.09], [5.25, 15.75, 24.99], [2.63, 13.13, 25.59], [2.7, 10.54, 28.07], [0.05, 13.13, 28.03], [0.07, 10.5, 27.81], [2.74, 13.18, 30.57], [0.4, 10.58, 31.34], [5.25, 0.0, 6.75], [2.63, 18.38, 7.32], [2.62, 15.75, 9.73], [0.0, 18.38, 9.74], [0.01, 15.76, 9.39], [2.63, 18.38, 12.37], [0.0, 15.75, 12.97], [2.63, 18.38, 15.87], [5.25, 21.0, 16.47], [0.0, 18.38, 18.98], [2.63, 15.75, 18.98], [2.63, 18.38, 18.98], [0.0, 15.75, 21.49], [2.63, 18.38, 22.09], [5.25, 21.0, 24.99], [2.63, 18.38, 25.59], [2.63, 15.76, 28.04], [5.2, 18.33, 28.02], [0.01, 15.74, 27.74], [2.45, 18.36, 30.59], [0.04, 15.6, 31.28], [0.45, 18.48, 44.47], [0.37, 0.21, 44.41], [2.96, 20.52, 43.74], [3.08, 17.85, 42.61], [0.48, 17.01, 42.15], [0.55, 19.83, 41.81], [3.03, 20.5, 40.49], [4.42, 18.06, 40.13], [1.8, 17.24, 39.72], [0.53, 19.88, 38.46], [3.15, 19.09, 38.05], [4.53, 16.64, 37.68], [1.77, 17.33, 36.38], [1.86, 20.13, 35.99], [4.5, 19.35, 35.57], [4.52, 16.72, 34.53], [0.62, 0.21, 33.9], [2.1, 18.67, 33.57], [1.76, 13.23, 44.47], [1.68, 15.96, 44.41], [4.28, 15.27, 43.74], [4.39, 12.6, 42.61], [1.79, 11.76, 42.15], [1.87, 14.58, 41.81], [4.34, 15.25, 40.49], [0.48, 12.81, 40.13], [3.11, 11.99, 39.72], [1.82, 14.62, 38.47], [4.43, 13.83, 38.03], [0.55, 11.38, 37.68], [3.03, 12.06, 36.36], [3.1, 14.86, 35.98], [0.49, 14.08, 35.54], [0.49, 11.43, 34.54], [1.88, 15.96, 33.84], [3.06, 13.38, 33.56], [3.07, 7.98, 44.47], [3.0, 10.71, 44.41], [0.34, 10.02, 43.74], [0.45, 7.35, 42.61], [3.1, 6.5, 42.15], [3.18, 9.33, 41.81], [0.4, 10.0, 40.49], [1.8, 7.56, 40.13], [4.43, 6.74, 39.72], [3.11, 9.37, 38.47], [0.48, 8.57, 38.03], [1.9, 6.14, 37.69], [4.38, 6.79, 36.35], [4.38, 9.58, 35.98], [1.78, 8.77, 35.56], [1.91, 6.11, 34.4], [3.04, 10.66, 33.78], [4.15, 8.12, 33.55], [4.39, 2.73, 44.47], [4.31, 5.46, 44.41], [1.65, 4.76, 43.74], [1.76, 2.1, 42.61], [4.41, 1.25, 42.15], [4.49, 4.07, 41.81], [1.71, 4.75, 40.49], [3.11, 2.31, 40.13], [0.49, 1.49, 39.72], [4.47, 4.12, 38.47], [1.83, 3.33, 38.06], [3.25, 0.89, 37.68], [0.49, 1.56, 36.38], [0.54, 4.35, 35.98], [3.18, 3.54, 35.65], [3.27, 0.94, 34.43], [4.49, 5.33, 33.88], [1.02, 2.91, 33.56]], "largest_force_eV_per_A": 0.049}, "run_times": ["structure search with the learned potential PET-MAD and D3 (156 atoms): 171 s on 16 vCPUs (AMD EPYC).", "r²SCAN+rVV10 potentials and edges of a bulk crystal in our DFT code (7 atoms): 7 s on 16 vCPUs (AMD EPYC).", "HSE06 band edges of a bulk crystal in our DFT code (7 atoms): 7 s on 16 vCPUs (AMD EPYC).", "r²SCAN+rVV10 relaxation of a slab in our DFT code, 3 runs (72 to 156 atoms): 137 to 1,312 s each on 16 vCPUs (AMD EPYC).", "r²SCAN+rVV10 single point of a slab in our DFT code (156 atoms): 437 s on 60 vCPUs (AMD EPYC).", "r²SCAN+rVV10 single point of a slab in our DFT code, 2 runs (72 to 84 atoms): 138 to 183 s each on 16 vCPUs (Intel Xeon)."]}